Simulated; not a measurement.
{"reaction": "Ir(Me-amd)(CO)2 + HCOOH → Ir(HCOO)(CO)2 + HMe-amd", "what": "Protolysis in the gas: the HCOO of HCOOH takes the place of Me-amd on Ir, and that leaves with its H.", "abbreviations": {"HMe-amd": "N,N'-dimethylacetamidine, C4H10N2", "Me-amd": "N,N'-dimethylacetamidinate, C4H9N2", "HCOO": "formate"}, "about": "One reaction of two uncharged molecules in the gas. The first is a precursor for atomic layer or chemical vapour deposition, a fragment of one or the product of its earlier exchanges, and the other a co-reactant, etchant, by-product or radical that it may meet. Such reactions run where doses overlap, and are only analogues of those on a surface. The reaction was listed by rule, so the same pair may react faster in another way, and its molecules may never have been made. Each is taken as a monomer, though some, such as BH3 and many of Al's, dimerise. Formulas show which atoms are joined, and no multiple bonds.", "method": {"program": "PySCF 2.15.1, in Gaussian basis sets with density fitting. Elements beyond Kr have scalar-relativistic core potentials, and lighter ones no relativity.", "search": "The learned potential OrbMol-v2 searched each molecule's shapes, conformers and spins. It sought the path from random guesses with the bonds half made, and by drawing the free molecules together, and followed each saddle down on both sides. Isomers of one complex are taken to interconvert freely.", "structures": "The lowest few forms of each molecule and the lowest path's saddles were relaxed in ωB97X-D3(BJ), in def2-TZVP with def2-SVP on C and H. So were that path's intermediates, and the reactants' complex and the deepest one where the potential binds them by over 34 kJ/mol, in one whole spin. That functional also gave the harmonic vibrations (by finite differences), the dipoles, the Mayer bond orders and the Hirshfeld charges, whose free atoms are spherical, spin-restricted Hartree–Fock ones.", "energies": "Single points on those structures in def2-TZVPD, with no counterpoise correction. ωB97M-V is the main method, and each molecule has the spin that is lowest in it. Open shells are unrestricted, and so is a singlet saddle, pair's complex or molecule with a partly filled d shell, where ωB97X-D3(BJ) finds that lower. Those states were tested for stability only in that functional, from which the others start. The d⁰ molecules of Cr, Ru and Os were tested too, unless a doubt says otherwise, but are taken as open shells only where all four functionals prefer that by 8 kJ/mol or more, since exact exchange favours it. Other singlet molecules are restricted and untested. r²SCAN has no exact exchange, and usually puts barriers too low. Spin–orbit coupling is left out, but for the levels of free O, OH and halogen atoms, which are from separate first-order PBE0 runs in our DFT code.", "thermal_terms": "Ideal gases at 1 bar, of rigid rotors with unscaled harmonic vibrations, each in one conformer. The entropy of modes under about 100 cm⁻¹ is damped by Grimme's formula. All the methods share these terms.", "rates": "Transition-state theory from the free reactants over each saddle, with Eckart's tunnelling. That is in series with their meeting, as hard spheres 5 Å across, and with the products' parting, by detailed balance with such a meeting (or for a single product, with its falling apart at kT/h). They're forward rates, in the limit of high pressure, with any complex in a steady state. An error of 10 kJ/mol changes one eightfold at 300 °C. The shared entropies' error can be tenfold too, and isn't in the spread."}, "known_errors": ["Against measurements on small molecules, ωB97M-V missed three of our five marks. Its reaction enthalpies are off by 7 kJ/mol on average (8%) in 27 cases with no transition metal, which passed, and by 20 (24%) in 14 with one, which missed. Its 16 rates of abstraction are off threefold on average, which passed. Its 12 other rates are off twentyfold, and their changes between like cases by 106%, which missed. The worst are its only two of transition metals: Ti(NMe2)4 with NH3 is ten million times too slow, for no known reason, and Fe(CO)4 with H2, which changes spin, 20,000 times too fast. Its 20 activation energies are off by 7 kJ/mol (42%), which missed. In that order CCSD(T), which lacks that Ti case, is off by 6%, 16%, elevenfold, eightfold and 21%. Four more cases have no calculated rate. Nearly all the rates are of silanes and germanes, and none is of Mo, W, Ru, Rh or Ir, nor of an exchange between centres, a silylation, an addition to an oxo or a transfer of O.", "In 47 random cases with a rate, most of them small, a separate search from other random starts gave one over ten times higher in 1 (2%), by 300,000 times, and over ten times lower in 2.", "DFT refines only the potential's lowest saddle for a stage, unless that fails. "], "molecules": {"Ir(Me-amd)(CO)2": {"spin": "singlet", "reacting_bonds": ["Ir–N 2.08 Å, order 0.51; summed over that group's 2 donor atoms, 1.02"], "charges_e": ["Ir +0.06"], "dipole_D": 4.9, "symmetry_number": 1}, "HCOOH": {"spin": "singlet", "reacting_bonds": ["H–O 0.97 Å, order 0.95"], "dipole_D": 1.52, "symmetry_number": 1}, "Ir(HCOO)(CO)2": {"spin": "singlet", "reacting_bonds": ["Ir–O 2.12 Å, order 0.44; summed over that group's 2 donor atoms, 0.88"], "charges_e": ["Ir +0.12"], "dipole_D": 1.14, "symmetry_number": 2}, "HMe-amd": {"spin": "singlet", "reacting_bonds": ["H–N 1.00 Å, order 0.97"], "dipole_D": 2.53, "symmetry_number": 1}}, "reaction_enthalpy_at_298_K_kJ_mol": {"ωB97M-V": 29.2, "PW6B95-D3(BJ)": 32.0, "PBE0-D3(BJ)": 39.9, "r²SCAN-D4": 30.5, "range": "10.7 kJ/mol, 33% of their mean size", "signs": "agree"}, "of_which_zero_point_kJ_mol": 3.3, "reaction_entropy_at_298_K_J_mol_K": -0.3, "ωB97M-V_reaction_free_energy_at_1_bar_kJ_mol": {"100 °C": 28.2, "200 °C": 26.4, "300 °C": 24.4, "400 °C": 22.1}, "paths": [{"whole_spin": "singlet", "tries": 192, "path": "The lowest found. A lower one may exist.", "stages": [{"saddle_between": "the reactants' complex and the products' complex, by descents on the potential, whose saddle is like this one", "imaginary_mode_cm-1": "53i", "enthalpy_over_the_free_reactants_at_298_K_kJ_mol": {"ωB97M-V": 15.4, "PW6B95-D3(BJ)": 27.4, "PBE0-D3(BJ)": 17.3, "r²SCAN-D4": 10.1, "range": "17.3 kJ/mol, 99% of their mean size", "signs": "agree"}, "of_which_zero_point_kJ_mol": 3.0, "entropy_at_298_K_J_mol_K": -197.3, "parting": ["Ir–N 2.14 Å, order 0.42; summed over that group's 2 donor atoms, 0.77", "H–O 1.46 Å, order 0.32"], "forming": ["Ir–O 2.44 Å, order 0.15; summed over that group's 2 donor atoms, 0.18", "H–N 1.11 Å, order 0.71"], "charge_on_the_first_reactants_atoms_e": 0.33, "structure_Å": "Ir 0.00 0.00 0.00; C -1.94 -1.14 2.52; H -1.92 -1.23 3.62; H -2.04 -2.14 2.07; H -2.81 -0.54 2.22; N -0.75 -0.53 1.98; C 0.29 -0.17 2.62; C 0.57 -0.18 4.09; H 0.79 0.83 4.44; H 1.47 -0.80 4.27; H -0.26 -0.59 4.67; N 1.31 0.22 1.68; C 2.10 1.41 1.98; H 1.45 2.30 2.06; H 2.68 1.30 2.92; H 2.81 1.57 1.16; C -1.37 -0.29 -1.21; O -2.24 -0.48 -1.94; C 0.72 1.23 -1.14; O 1.20 2.05 -1.80; O 0.54 -2.36 0.29; C 1.64 -2.74 0.76; H 1.90 -3.81 0.61; O 2.48 -2.04 1.39; H 1.94 -0.69 1.56"}], "lowest_complexes_found": [{"what": "the products' complex", "enthalpy_over_the_free_reactants_at_298_K_kJ_mol": {"ωB97M-V": -91.7, "PW6B95-D3(BJ)": -83.7, "PBE0-D3(BJ)": -87.1, "r²SCAN-D4": -95.5, "range": "11.8 kJ/mol, 13% of their mean size", "signs": "agree"}, "entropy_at_298_K_J_mol_K": -174.0, "parting": ["Ir–N 2.10 Å, order 0.47; summed over that group's 2 donor atoms, 0.49", "H–O 3.10 Å, order 0.00"], "forming": ["Ir–O 2.07 Å, order 0.45; summed over that group's 2 donor atoms, 0.51", "H–N 1.02 Å, order 0.91"], "charge_on_the_first_reactants_atoms_e": 0.27}, {"what": "the reactants' complex", "enthalpy_over_the_free_reactants_at_298_K_kJ_mol": {"ωB97M-V": -40.3, "PW6B95-D3(BJ)": -37.2, "PBE0-D3(BJ)": -42.3, "r²SCAN-D4": -45.3, "range": "8.1 kJ/mol, 20% of their mean size", "signs": "agree"}, "entropy_at_298_K_J_mol_K": -161.2, "parting": ["Ir–N 2.07 Å, order 0.54; summed over that group's 2 donor atoms, 1.07", "H–O 1.00 Å, order 0.80"], "forming": ["Ir–O 3.27 Å, order 0.00", "H–N 3.20 Å, order 0.00"], "other_bonds_between_the_two": ["Ir–H 2.27 Å, order 0.27"], "charge_on_the_first_reactants_atoms_e": 0.08}]}], "rates": {"°C": [100, 200, 300, 400], "log10_rate_constant_cm3_per_molecule_and_s": {"ωB97M-V": [-18.8, -18.2, -17.7, -17.3], "PW6B95-D3(BJ)": [-20.5, -19.5, -18.8, -18.2], "PBE0-D3(BJ)": [-19.1, -18.4, -17.8, -17.4], "r²SCAN-D4": [-18.1, -17.6, -17.2, -16.9], "range": [2.4, 1.9, 1.6, 1.3]}, "ωB97M-V_log10_chance_per_collision": [-9.4, -8.7, -8.3, -8.0], "ωB97M-V_limited_at_300_°C_by": "a saddle", "ωB97M-V_tunnelling_factor_at_the_highest_saddle": [1.0, 1.0, 1.0, 1.0]}, "run_times": ["search over shapes, conformers and spins, with the learned potential OrbMol-v2, 4 runs (5 to 20 atoms): 21 to 117 s each on 4 vCPUs (AMD EPYC, Intel Xeon).", "ωB97X-D3(BJ) relaxations and vibrations, and single points in four functionals, in PySCF (20 atoms): 1,633 s on 16 vCPUs (AMD EPYC).", "ωB97X-D3(BJ) relaxations and vibrations, and single points in four functionals, in PySCF (5 atoms): 63 s on 4 vCPUs (AMD EPYC).", "ωB97X-D3(BJ) relaxations and vibrations, and single points in four functionals, in PySCF, 2 runs (9 to 16 atoms): 448 to 518 s each on 8 vCPUs (AMD EPYC, Intel Xeon).", "search for a reaction's path, with the learned potential OrbMol-v2, 3 runs (25 atoms): 1,093 to 1,249 s each on 16 vCPUs (AMD EPYC).", "ωB97X-D3(BJ) saddle search and vibrations, and single points in four functionals, in PySCF (25 atoms): 3,422 s on 16 vCPUs (AMD EPYC).", "ωB97X-D3(BJ) relaxation of a complex, its vibrations, and single points in four functionals, in PySCF, 2 runs (25 atoms): 3,663 to 4,061 s each on 16 vCPUs (AMD EPYC)."]}